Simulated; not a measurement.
{"property": "ideal tensile strength", "host": "Sb2Te3", "host_structure": "tetradymite", "load": "tension along [2 -1 -1 0]", "series": ["Ideal strengths of tetradymite Sb2Te3", "The ideal strength of tetradymite crystals in tension along [2 -1 -1 0]"], "definition": "The crystal is stretched along [2 -1 -1 0], which is z, with its atoms and the other five stresses relaxed. The x axis is along [0 1 -1 0]. The ideal strength is the first peak of the true stress against the engineering strain, along a path that keeps the cell's periodicity and the symmetry that the load leaves. It is an upper bound for a crystal with no defects, and real ones usually fail far below it.", "method": "r²SCAN+rVV10, rev-vdW-DF2 and optB88-vdW each relaxed the crystal and followed its own path, in VASP 6.6.1 (a patched build), in a cell of 5 atoms with 864 k-points and Gaussian smearing of 0.1 eV. All values are from plane waves to 600 eV and the PAW datasets Sb_d_GW and Te (but Te_sv_GW in rev-vdW-DF2, Te_sv_GW in optB88-vdW and Te_GW in HSE06). Stresses were corrected for the basis's Pulay stress. An optimiser of ours relaxed whatever the load's symmetry leaves free, until what was left should change the stress by about 1% or 0.02 GPa, though a point, even the peak, can be some 6% high where the crystal is about to give way. The highest point was then nudged, within that symmetry, and relaxed again more tightly. A fall of under 2% or 0.03 GPa isn't counted as a peak. The peak is the highest calculated point, so its strain can be off by half a step, and its stress can be about 2% low. HSE06 is a single point at r²SCAN+rVV10's peak, on 25 k-points. Its stress is the slope of its energy along that path, with r²SCAN+rVV10's change to the finer mesh added, so it only estimates its own peak. It has no dispersion. The runs had no spin, and at the highest stress a start from parallel moments found no lower state. r²SCAN+rVV10's path was tested near its highest stress, and further back if it was unstable there. The test took the phonons by finite displacements (Phonopy), at the 4 wavevectors of a supercell of 20 atoms with 32 k-points, and long waves in every direction from the elastic constants under that stress. It misses instabilities at other wavevectors, and any that has healed by that strain. Wavevectors are in the conventional cell's reciprocal vectors. A long wave's stiffness isn't given where a phonon at Γ is imaginary. Gaps are those on the k-mesh. There is no spin–orbit coupling, zero-point motion or temperature.", "known_errors": "On the cases calculated so far, the main method missed its check against published measurements, most of them taken from abstracts or at second hand: the limit in tension should be at least the strength of the best whiskers, nanowires and sheets, and was 2.4 times that at the median of 31 axes. But it was over 10% below in 5, mostly fcc metals along [1 1 0], whose measurements are themselves doubtful. Over all, the order was right in 84% of the pairs whose measurements differ by over 30%. In a sample of cases, a finer k-mesh with less smearing moved most peaks by under 1%, but several metals' by up to 7%. Where a curve pauses, the mesh can also decide whether that pause counts as the first peak, and so change the value severalfold. Single points in a second code, our DFT code, on the same structures gave most peak stresses within 2%, and all over 1 GPa within 6%. Where PBEsol's peak was estimated in the same way as HSE06's, as a test, it missed that functional's own by 1% at the median, but by over 10% in a few cases. ", "doubts": ["Some of these results are doubtful; see the notes after them."], "peak_stress_GPa": {"r2SCAN+rVV10": 7.58, "rev-vdW-DF2": 6.12, "optB88-vdW": 6.08, "HSE06": 7.71}, "agreement": "The methods span 1.63 GPa, or 24% of their mean size.", "strain_at_the_peak_percent": {"r2SCAN+rVV10": 24.2, "rev-vdW-DF2": 22.5, "optB88-vdW": 22.5}, "how_the_path_ends": {"r2SCAN+rVV10, rev-vdW-DF2 and optB88-vdW": "The stress passes through a smooth peak."}, "earlier_instability": "In r²SCAN+rVV10 the path becomes unstable at about 5.2% strain and 2.57 GPa, which is 34% of its highest stress, by a soft phonon at q = (0.5, -0.5, -0.5). Beyond that the crystal would leave this path. It may fail there, or turn into a less symmetric form that carries more, which wasn't followed.", "peak_stress_over_modulus_under_this_load_r2SCAN+rVV10": 0.133, "unstrained_crystal": {"space_group": "R-3m (166)", "conventional_cell_to_which_the_indices_refer": {"r2SCAN+rVV10": {"a_ang": 4.292, "c_ang": 31.008, "gamma": 120.0}, "rev-vdW-DF2": {"a_ang": 4.323, "c_ang": 30.561, "gamma": 120.0}, "optB88-vdW": {"a_ang": 4.349, "c_ang": 30.834, "gamma": 120.0}}, "modulus_under_this_load_from_the_elastic_constants_r2SCAN+rVV10_GPa": 57, "the_same_from_a_parabola_through_the_path's_first_three_points_r2SCAN+rVV10_GPa": 59, "structure_r2SCAN+rVV10": {"cell_ang": [[1.239, 10.336, 2.146], [1.239, 10.336, -2.146], [-2.478, 10.336, 0.0]], "atoms_ang": ["Sb 0.000 12.316 0.000", "Sb 0.000 18.692 0.000", "Te 0.000 0.000 0.000", "Te 0.000 6.656 0.000", "Te 0.000 24.352 0.000"]}}, "path_r2SCAN+rVV10": {"columns": ["strain_percent", "stress_GPa", "energy_meV_per_atom", "volume_change_percent", "strain_along_x_percent", "strain_along_y_percent", "the_Sb–Te_bond_that_stretches_most_ang", "space_between_layers_ang", "gap_eV"], "rows": ["0.0 | 0.0 | 0.0 | 0.0 | 0.0 | 0.0 | 3.172 | 2.976 | 0.28", "1.0 | 0.57 | 0.6 | 0.4 | -0.2 | -0.4 | 3.176 | 2.965 | 0.24", "2.5 | 1.34 | 3.5 | 0.8 | -0.6 | -1.0 | 3.182 | 2.937 | 0.15", "5.0 | 2.51 | 13.2 | 1.4 | -1.3 | -2.2 | 3.196 | 2.875 | 0.03", "7.5 | 3.53 | 28.1 | 1.8 | -1.9 | -3.4 | 3.212 | 2.813 | 0.0", "10.0 | 4.42 | 47.3 | 2.1 | -2.7 | -4.6 | 3.232 | 2.749 | 0.0", "12.5 | 4.85 | 69.1 | 1.5 | -3.8 | -6.0 | 3.246 | 2.652 | 0.0", "13.8 | 4.93 | 80.5 | 0.8 | -4.6 | -6.9 | 3.25 | 2.586 | 0.0", "15.0 | 5.08 | 91.9 | 0.2 | -5.3 | -7.7 | 3.256 | 2.532 | 0.0", "17.5 | 5.77 | 115.5 | -0.5 | -6.5 | -8.9 | 3.274 | 2.453 | 0.0", "20.0 | 6.68 | 142.4 | -0.4 | -7.2 | -9.9 | 3.301 | 2.404 | 0.0", "22.5 | 7.41 | 172.2 | -0.3 | -7.7 | -11.1 | 3.329 | 2.364 | 0.0", "24.2 | 7.58 | 193.3 | -0.3 | -7.7 | -12.2 | 3.348 | 2.337 | 0.0", "25.0 | 7.54 | 203.5 | -0.4 | -7.7 | -12.8 | 3.353 | 2.327 | 0.0", "25.6 | 7.49 | 211.1 | -0.4 | -7.7 | -13.2 | 3.359 | 2.315 | 0.0", "26.2 | 7.28 | 218.6 | -0.7 | -7.7 | -13.8 | 3.363 | 2.303 | 0.0", "27.5 | 6.64 | 232.5 | -1.2 | -7.6 | -15.1 | 3.369 | 2.287 | 0.0"]}, "tests_of_stability_r2SCAN+rVV10": {"columns": ["strain_percent", "lowest_phonon", "stiffness_of_the_softest_long_wave_GPa"], "rows": ["5.0 | 0.36 THz at q = (0.5, -0.5, -0.5) | 11.3", "7.5 | 1.40i THz at q = (0.5, -0.5, -0.5) | –", "10.0 | 1.85i THz at q = (0.5, -0.5, -0.5) | –", "13.8 | 2.41i THz at q = (0.5, -0.5, -0.5) | –", "22.5 | 2.72i THz at q = (0.5, -0.5, -0.5) | –"]}, "path_rev-vdW-DF2_strain_percent_and_stress_GPa": "0.0 0.0; 1.0 0.5; 2.5 1.19; 5.0 2.25; 7.5 3.15; 10.0 3.85; 12.5 4.22; 15.0 4.49; 17.5 5.03; 20.0 5.69; 22.5 6.12; 23.8 6.06; 25.0 5.9", "path_optB88-vdW_strain_percent_and_stress_GPa": "0.0 0.0; 1.0 0.49; 2.5 1.17; 5.0 2.21; 7.5 3.13; 10.0 3.86; 12.5 4.36; 15.0 4.78; 17.5 5.19; 20.0 5.73; 22.5 6.08; 25.0 5.97; 27.5 5.08", "at_the_highest_stress_r2SCAN+rVV10": {"space_group": "C2/m (12)", "stresses_xx_yy_zz_yz_xz_xy_GPa_tension_positive": [0.01, -0.02, 7.58, 0.0, 0.0, -0.01], "bonds_in_the_cell_with_their_lengths_unstrained_and_here_ang": ["4 Sb–Te: 3.17 to 3.35", "4 Sb–Te: 3.00 to 3.16", "2 Sb–Te: 3.17 to 3.19", "2 Sb–Te: 3.00 to 2.96"], "structure": {"cell_ang": [[2.025, 9.178, 2.665], [2.025, 9.178, -2.665], [-1.406, 8.861, 0.0]], "atoms_ang": ["Sb 1.015 10.935 0.000", "Sb 1.628 16.282 0.000", "Te 0.000 0.000 0.000", "Te 0.609 5.725 0.000", "Te 2.033 21.491 0.000"]}}, "gaps_there_on_HSE06's_mesh_eV": {"HSE06": 0.0, "r2SCAN+rVV10": 0.0}, "notes_on_the_results": {"doubts": ["HSE06's estimate is rough, since on its coarser k-mesh the same estimate of r²SCAN+rVV10's own stress is 17% off."]}, "run_times": ["r²SCAN+rVV10 relaxation of the crystal, in VASP (5 atoms): 4,817 s on 16 vCPUs (Intel Xeon).", "r²SCAN+rVV10 relaxations along the path, in VASP, 13 runs (5 atoms): 1,295 to 4,318 s each on 16 vCPUs (AMD EPYC).", "r²SCAN+rVV10 single point at the peak, and a trial of moments, in VASP (5 atoms): 2,388 s on 16 vCPUs (AMD EPYC).", "HSE06 single point at the peak, in VASP (5 atoms): 2,491 s on 32 vCPUs (AMD EPYC).", "r²SCAN+rVV10 single point at the peak, in VASP (5 atoms): 89 s on 16 vCPUs (AMD EPYC).", "r²SCAN+rVV10 phonons and stiffness of the unstrained crystal, in VASP (20 atoms): 12,957 s on 32 vCPUs (AMD EPYC).", "r²SCAN+rVV10 phonons and stiffness of the strained crystal, in VASP, 5 runs (20 atoms): 5,134 to 10,797 s each on 32 vCPUs (AMD EPYC, Intel Xeon).", "rev-vdW-DF2 relaxation of the crystal, in VASP (5 atoms): 3,486 s on 16 vCPUs (AMD EPYC).", "rev-vdW-DF2 relaxations along the path, in VASP, 14 runs (5 atoms): 1,370 to 4,474 s each on 16 vCPUs (AMD EPYC, Intel Xeon).", "optB88-vdW relaxation of the crystal, in VASP (5 atoms): 3,812 s on 16 vCPUs (AMD EPYC).", "optB88-vdW relaxations along the path, in VASP, 13 runs (5 atoms): 1,809 to 5,044 s each on 16 vCPUs (AMD EPYC, Intel Xeon)."]}